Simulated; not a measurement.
{"property": "how strain changes a point defect's energies", "host": "zinc-blende ZnS", "formula": "ZnS", "defect": "a vacancy of Zn", "symbol": "v_Zn", "method": "Plane-wave PAW DFT, in a supercell of 256 sites with one k-point away from Γ, Gaussian smearing of 0.01 eV and no symmetry, at 0 K and without vibrations, dispersion or spin–orbit coupling. Each charge starts from its own lowest site, structure and spin, which a search of many sites, rebonded shapes and random moves had found in r²SCAN and HSE06, without strain and with an older build. Other low shapes or spins were tried again here, and any that came lower was taken. HSE06 relaxed the atoms to 0.005 eV/Å without strain, and to 0.01 at each strain of the series. DD-r²SCAN and r²SCAN each moved the atoms again, without strain. Each method has its own lattice and elastic constants, and its cutoff's middle is 390 eV in HSE06, 450 eV in DD-r²SCAN and 450 eV in r²SCAN. DD-r²SCAN is a dielectric-dependent global hybrid on r²SCAN, whose 18.4% of exact exchange is the inverse of r²SCAN's optical permittivity. G₀W₀ gives only the slope of the host's gap, on r²SCAN's orbitals and lattice and among 6×6×6 k-points. Each relaxed cell was searched for lower electronic states. A strained one starts from the unstrained structure and magnetic order, so another form may come lower under strain. Dipoles come from the stress less the perfect supercell's, averaged over the defect's own symmetry. Charged formation energies have Kumagai and Oba's correction, with r²SCAN's static permittivity and its slope in the strain. Their dipoles take the band edge's own slope, in place of the program's estimated offset.", "known_error": "Against measurements, and as a share of their mean size, HSE06 missed the volumes of 12 dopants in Si, Ge, GaAs and diamond by 20% on average, the pressure shifts of 16 levels in Si, Ge, GaAs and InP by 19%, and the traceless dipoles of 6 defects in Si and diamond by 26%, with every clear sign right. Most of those levels' shifts are largely the band's own. No other host was checked, and so no oxide or nitride.", "definitions": "Strain and stress are positive in tension. The conventional cell's a lies along x and its b in the plane of x and y, and tensors are listed as xx, yy, zz, yz, xz and xy. The elastic dipole is minus the formation energy's slope in the strain, with the atoms' chemical potentials fixed. The relaxation volume is that energy's slope in the pressure, where 1 Å³ is 6.24 meV/GPa. It's the crystal's change of volume at a fixed number of sites. An atom's listed neighbours are only its nearest, and may leave out bonds that are over about a tenth longer. So these volumes and the series leave out the new site that a vacancy's atom may take elsewhere, which its formation volume and enthalpy would include. A charged defect's values depend on where its electrons go, and have the Fermi level tied to the valence band's top unless they name the conduction band. Where a strain splits either edge, dipoles and slopes take its mean, while the series takes the highest valence state and the lowest conduction one. Under biaxial strain the crystal is a film on the named plane with a free face, and under uniaxial stress a bar along the named direction with free sides, both by linear elasticity. Slopes are for the printed orientation under each equivalent plane or direction. The series takes at each sign the one that lowers the energy most, as if the defect could turn. Each charge is oriented and turned by itself, so the difference of two charges' printed slopes needn't be a level's.", "notes": ["By the search it can also take the charge +1, at which it wasn't strained."], "host_crystal": {"space_group": "F-43m", "a_b_c_Å": {"HSE06": [5.425, 5.425, 5.425], "DD-r²SCAN": [5.393, 5.393, 5.393], "r²SCAN": [5.39, 5.39, 5.39]}, "volume_per_atom_Å3": {"HSE06": 19.96, "DD-r²SCAN": 19.61, "r²SCAN": 19.58}, "bulk_modulus_GPa": {"HSE06": 75, "DD-r²SCAN": 80, "r²SCAN": 79}, "elastic_constants_in_HSE06_GPa": {"C11": 103, "C12": 61, "C44": 48}, "band_gap_eV": {"HSE06": 3.28, "DD-r²SCAN": 3.93, "r²SCAN": 2.71}, "gap_under_pressure_meV_per_GPa": {"HSE06": 63.2, "DD-r²SCAN": 61.6, "r²SCAN": 58.5, "G₀W₀": 63.8}, "dipole_to_add_per_unit_charge_for_the_conduction_band_in_HSE06_eV": [4.7, 4.7, 4.7, 0.0, 0.0, 0.0]}, "states": [{"charge": 0, "net_spin_μB": 0, "structure_in_HSE06": {"point_group_within_0.04_Å": "mm2", "in_words": "A site of Zn, which in the perfect crystal has 4 neighbours at a mean 2.35 Å, is empty, with 2 S at 1.86 Å and 2 S at 2.30 Å from its middle. The host's other largest moves are S by 0.88 Å, S by 0.88 Å, Zn by 0.50 Å and Zn by 0.50 Å.", "nearest_atoms_Å": ["S 0.74 1.53 0.75", "S -0.74 1.53 -0.74", "S 1.32 -1.34 -1.32", "S -1.32 -1.34 1.32", "Zn 2.97 -0.35 2.97", "Zn -2.97 -0.35 -2.97"]}, "elastic_dipole_eV": {"HSE06": [-0.5, 4.4, -0.5, 0.0, -2.7, 0.0], "DD-r²SCAN": [-1.2, 3.9, -1.2, 0.0, -3.0, 0.0], "r²SCAN": [-1.4, 3.6, -1.4, 0.0, -3.0, 0.0]}, "relaxation_volume_Å3": {"HSE06": 2.4, "DD-r²SCAN": 1.1, "r²SCAN": 0.6}, "slopes_of_the_formation_energy": {"meV_per_%_of_biaxial_strain": {"(0 0 1), (1 0 0)": {"HSE06": -45, "DD-r²SCAN": -41, "r²SCAN": -39}, "(0 1 0)": {"HSE06": 62, "DD-r²SCAN": 70, "r²SCAN": 71}}, "meV_per_%_of_strain_under_uniaxial_stress": {"[1 1 0], [1 -1 0], [0 1 1], [0 1 -1]": {"HSE06": -23, "DD-r²SCAN": -21, "r²SCAN": -20}, "[1 0 -1]": {"HSE06": 5, "DD-r²SCAN": 6, "r²SCAN": 7}, "[1 0 1]": {"HSE06": 58, "DD-r²SCAN": 66, "r²SCAN": 65}}}}, {"charge": -2, "net_spin_μB": 0, "structure_in_HSE06": {"point_group_within_0.04_Å": "-43m", "in_words": "A site of Zn, which in the perfect crystal has 4 neighbours at a mean 2.35 Å, is empty, with 4 S at 2.28 to 2.29 Å from its middle.", "nearest_atoms_Å": ["S 1.32 -1.32 -1.32", "S -1.32 1.32 -1.32", "S -1.32 -1.32 1.32", "S 1.32 1.32 1.32"]}, "elastic_dipole_eV": {"HSE06": [-3.4, -3.4, -3.4, 0.0, 0.0, 0.0], "DD-r²SCAN": [-4.1, -4.1, -4.1, 0.0, 0.0, 0.0], "r²SCAN": [-4.4, -4.4, -4.4, 0.0, 0.0, 0.0]}, "relaxation_volume_Å3": {"HSE06": -7.2, "DD-r²SCAN": -8.1, "r²SCAN": -9.0}, "relaxation_volume_with_the_Fermi_level_at_the_conduction_band_Å3": {"HSE06": -27.5, "DD-r²SCAN": -27.9, "r²SCAN": -27.7}, "slopes_of_the_formation_energy": {"meV_per_%_of_biaxial_strain": {"(0 0 1), (0 1 0), (1 0 0)": {"HSE06": 28, "DD-r²SCAN": 33, "r²SCAN": 35}}, "meV_per_%_of_strain_under_uniaxial_stress": {"[1 1 0], [1 -1 0], [1 0 -1], [0 1 1], [0 1 -1], [1 0 1]": {"HSE06": 14, "DD-r²SCAN": 17, "r²SCAN": 18}}}}], "levels": [{"transition": "(0/-2)", "above_the_valence_band_eV": {"HSE06": 0.99, "DD-r²SCAN": 1.09, "r²SCAN": 0.38}, "growth_of_its_distance_from_the_valence_band_meV_per_GPa": {"HSE06": -30, "DD-r²SCAN": -29, "r²SCAN": -30}, "growth_of_its_distance_from_the_conduction_band_meV_per_GPa": {"HSE06": 93, "DD-r²SCAN": 90, "r²SCAN": 88}}], "agreement_of_the_methods": "Each of the defect's volumes and slopes has 3 methods. Of the 11 that aren't close to zero, they agree on every sign, and their range is a median 12% of the largest size. They agree on the order of the charges' volumes.", "series_in_HSE06": {"hydrostatic_pressure": {"volume_change_%": [-1.5, 0.0, 1.5], "pressure_GPa": [1.16, 0.0, -1.09], "band_gap_eV": [3.355, 3.284, 3.213], "charge_0": {"change_in_formation_energy_meV": [8, 0, -25], "mean_distance_from_an_empty_site_of_Zn_to_its_neighbours_Å": [2.044, 2.078, 2.114]}, "charge_-2": {"change_in_formation_energy_meV": [-62, 0, 44], "mean_distance_from_an_empty_site_of_Zn_to_its_neighbours_Å": [2.244, 2.285, 2.325]}, "(0/-2)_above_the_valence_band_eV": [0.959, 0.994, 1.028]}, "biaxial_strain_on_(0 0 1)_unless_another_is_named": {"strain_%": [-2.0, -1.0, 0.0, 1.0, 2.0], "stress_GPa": [-1.97, -0.95, 0.0, 0.9, 1.75], "volume_change_per_unit_strain": 0.82, "band_gap_eV": [3.3, 3.295, 3.284, 3.194, 3.108], "rise_of_the_valence_top_beyond_its_mean_slope_meV": [58, 27, 0, 50, 95], "what_spin–orbit_coupling_would_add_to_that_rise_meV": [-1, -1, 0, -14, -19], "charge_0": {"plane": ["(0 1 0)", "(0 1 0)", null, "(0 0 1)", "(0 0 1)"], "change_in_formation_energy_meV": [-155, -70, 0, -50, -112], "mean_distance_from_an_empty_site_of_Zn_to_its_neighbours_Å": [2.065, 2.071, 2.078, 2.103, 2.129]}, "charge_-2": {"change_in_formation_energy_meV": [-197, -91, 0, -75, -155], "mean_distance_from_an_empty_site_of_Zn_to_its_neighbours_Å": [2.242, 2.26, 2.285, 2.311, 2.333]}, "(0/-2)_above_the_valence_band_eV": [0.973, 0.983, 0.994, 0.982, 0.972]}, "uniaxial_stress_along_[1 1 0]_unless_another_is_named": {"strain_%": [-1.0, 0.0, 1.0], "stress_GPa": [-0.96, 0.0, 0.93], "volume_change_per_unit_strain": 0.42, "band_gap_eV": [3.26, 3.284, 3.237], "rise_of_the_valence_top_beyond_its_mean_slope_meV": [42, 0, 25], "what_spin–orbit_coupling_would_add_to_that_rise_meV": [-13, 0, -5], "charge_0": {"direction": ["[1 0 1]", null, "[1 1 0]"], "change_in_formation_energy_meV": [-62, 0, -27], "mean_distance_from_an_empty_site_of_Zn_to_its_neighbours_Å": [2.081, 2.078, 2.091]}, "charge_-2": {"change_in_formation_energy_meV": [-102, 0, -38], "mean_distance_from_an_empty_site_of_Zn_to_its_neighbours_Å": [2.273, 2.285, 2.297]}, "(0/-2)_above_the_valence_band_eV": [0.974, 0.994, 0.988]}}, "run_times": ["r²SCAN relaxation and search for lower states of the perfect supercell, in the DFT code (256 atoms): 191 s on 32 vCPUs (AMD EPYC).", "r²SCAN relaxation, in the DFT code, 2 runs (255 atoms): 148 to 179 s each on 16 vCPUs (AMD EPYC, Intel Xeon).", "HSE06 relaxation and search for lower states of the perfect supercell, in the DFT code (256 atoms): 50 s on one H200.", "HSE06 relaxation and search for lower states, in the DFT code, 2 runs (255 atoms): 51 to 58 s each on one H200.", "HSE06 relaxations and searches for lower states under strain of the perfect supercell, in the DFT code, 5 runs (256 atoms): 87 to 180 s each on one H200.", "HSE06 relaxations and searches for lower states under strain, in the DFT code, 2 runs (255 atoms): 358 to 359 s each on one H200.", "DD-r²SCAN relaxation and search for lower states of the perfect supercell, in the DFT code (256 atoms): 86 s on one H200.", "DD-r²SCAN relaxation and search for lower states, in the DFT code, 2 runs (255 atoms): 78 to 81 s each on one H200.", "r²SCAN relaxation and search for lower states, in the DFT code, 2 runs (255 atoms): 283 to 332 s each on 32 vCPUs (Intel Xeon)."]}